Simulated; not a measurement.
{"material": "Fm-3m Au(110) on I-42d CuAlTe₂(110)", "family": "metals on semiconductors and insulators", "design": {"substrate": "CuAlTe2", "film": "Au", "fit": 1}, "method": "One abrupt interface between two stoichiometric slabs in vacuum, at 0 K, with the film strained to the substrate. Indices are on the axes of each space group's standard setting. Each crystal was relaxed beforehand in r²SCAN+rVV10 in VASP. The learned potential PET-MAD ranked its faces and endings, and with D3 chose the arrangement, and but for magnetic metals and some other magnets set the film's thinning and inner displacements and each slab's far face, which DFT holds as they are. r²SCAN+rVV10 in our DFT code (PAW, 480 eV, dipole correction) relaxed up to 6 Å on each side of the interface, and the same atoms of each slab alone, for up to three pairs of endings. The values are those of the pair with the highest work of separation less the cost of its two cuts, which is the potential's less what the bare slabs gain in DFT. Band edges are those of the unstrained bulk crystals in HSE06, plus any spin–orbit shift from r²SCAN in VASP, lined up by the atoms' potentials in each slab's middle, and followed to the interface along any field there.", "check_against_measurements": {"summary": "The barriers were compared with published measurements on 249 pairs, whatever face was measured and with a pair's two barriers related by its measured gap, and were 0.45 eV off for electrons and 0.53 for holes (root mean square), with the largest misses on wide gaps. Their differences between two substrates under one metal beat predicting none, though for electrons only narrowly without the gaps of over 5 eV, but those between two metals on one substrate didn't: they were 0.44 eV off against 0.38, though 70% of those measured at 0.2 eV or more had the right sign. The works were compared with those of 62 pairs, mostly from liquid drops on ceramics or glass and then raised by 28% (the median by which the solid metals' calculated surface energies exceed their liquids' measured surface tensions), and were 0.76 J/m² too high on average, most of all on nitrides, SiC and diamond, and their differences were worse than predicting none (1.04 against 0.54 J/m²). The dipole is unchecked. Where two metals' barriers were calculated to differ by 0.65 eV or more, the measured difference was typically a third of that, so a ranking of metals is the calculation's, and may not hold in real contacts. The 25 electron barriers that were calculated at 0.6 eV or less, with 1.5 eV or more for holes, were 0.5 eV too low on average. About a fifth of the library was added after this comparison: most of its magnets, ordered alloys and semimetals, every crystal of over 24 atoms, and those with Pr, Nd or a noble gas. Eleven electron barriers with those metals, seven of them Cr's, were then 0.77 eV off, or 0.43 without Cr on BN, which was 2.2 eV too low. Three more were stopped unfinished.", "properties": {"electron barrier": {"bar": "missed, with an error in a change of substrate of 0.63 eV, against a bar of 0.40 and 1.31 for predicting no change", "least_change_taken_as_resolved": "0.65 eV"}, "hole barrier": {"bar": "missed, with an error in a change of substrate of 0.80 eV, against a bar of 0.40 and 1.71 for predicting no change", "least_change_taken_as_resolved": "0.8 eV"}}, "failed": {"a barrier's change between two metals on one substrate": "an error of 0.44 eV, against a bar of 0.40 and 0.38 for predicting no change", "work of separation": "an error in a change of 1.04 J/m², against a bar of 0.45 and 0.54 for predicting no change"}}, "known_limit": "Against measurements of liquid metals on crystals with a gap, this method's works of separation did worse than predicting no change. They are those of ideal, clean faces, and can be many times the measured ones, above all on diamond, SiC and nitrides. Our DFT code often warns that a k-mesh, which is shifted off Γ, lacks the crystal's symmetry. For 107 bulk crystals with that warning, the HSE06 gaps were within 0.1 eV of VASP's. Its effect on the slabs is untested.", "warnings": ["Nothing tests how far the two crystals would react in time, or whether this interface could be grown. Other faces, endings or oxygen contents can give very different values."], "substrate": {"formula": "CuAlTe2", "space_group": "I-42d", "lattice_lengths_A": [6.017, 6.017, 11.96], "face": "(110)", "cells_in_the_ending": 1, "outer_planes_before_relaxing": "CuAlTe₂, CuAlTe₂ at 2.2 Å", "on_the_relaxed_bare_face": "each element's outermost atom lies at a depth of 0.0 Å for Te, 1.0 Å for Cu and 1.1 Å for Al", "hse06_gap_eV": 2.11, "r2scan_rvv10_gap_without_spin_orbit_coupling_eV": 1.69, "spin_orbit_coupling_included": true, "bare_ionisation_energy_eV": 5.33, "bare_electron_affinity_eV": 3.22}, "film": {"formula": "Au", "space_group": "Fm-3m", "lattice_lengths_A": [4.112, 4.112, 4.112], "face": "(110)", "cells_in_the_ending": 1, "outer_planes_before_relaxing": "Au, Au at 1.5 Å, Au at 2.9 Å", "note": "The lattice lengths are the unstrained crystal's, and the bare levels the strained film's.", "bare_work_function_eV": 4.9}, "fit": "4 cells of Au(110) on 1 of CuAlTe₂(110), with [1-11] along [1-11], in 50.9 Å² and 68 atoms; the film is strained by +3.5% and +2.9% in the plane and −3.3% along its normal", "values": {"electron_barrier_eV": 1.49, "hole_barrier_eV": 0.62, "work_of_separation_J_per_m2": 1.24, "shortest_distance_across_A": 2.58, "interface_dipole_eV": 0.19}, "standard_errors": {}, "definitions": {"electron_barrier_eV": "The substrate's conduction edge less the Fermi level.", "hole_barrier_eV": "The Fermi level less the substrate's valence edge.", "work_of_separation_J_per_m2": "The energy to part the interface into two relaxed slabs, with the film still strained.", "shortest_distance_across_A": "The shortest distance between an atom of the substrate and one of the film.", "interface_dipole_eV": "How far joining raises the film's levels against the substrate's, from where a common vacuum level puts them."}, "search": ["the learned potential PET-MAD, with D3's dispersion, relaxed 32 placings, and has a work of separation of 1.17 J/m² for this one", "CuAlTe₂ ends, before relaxing and in one cell of its face, in CuAlTe₂, CuAlTe₂ at 2.2 Å"], "other_endings": [], "bonding": "shortest distance across 2.58 Å (Au–Al, the film's atom first); contacts within 1.17 times their covalent radii and 0.7 Å of both atoms' shortest: Au–Al 3.9 per nm² at 2.58–2.60 Å, Au–Cu 5.9 per nm² at 2.61–2.80 Å, Au–Te 7.9 per nm² at 2.61–2.95 Å", "structure": {"cell_A": [[7.339, 0.0, 0.0], [-2.406, 6.934, 0.0], [0.0, 0.0, 43.2]], "symbols": "Te Cu Al Te Te Cu Al Te Te Cu Al Te Te Cu Al Te Te Cu Al Te Te Cu Al Te Te Cu Al Te Te Cu Al Te Te Cu Al Te Au Au Au Au Au Au Au Au Au Au Au Au Au Au Au Au Au Au Au Au Au Au Au Au Au Au Au Au Au Au Au Au", "substrate_atoms": 36, "positions_from_the_learned_potential_A": [[2.34, 6.09, 7.47], [6.93, 0.31, 8.17], [1.87, 3.65, 8.26], [-0.09, 2.57, 7.13], [-1.19, 6.0, 9.64], [-0.84, 3.4, 9.42], [3.65, 0.07, 9.63], [3.84, 2.68, 9.66], [0.06, 2.6, 11.72], [2.49, 3.47, 11.7], [4.92, 6.9, 11.76], [2.44, 6.05, 11.79], [3.66, 2.57, 13.84], [1.26, 6.93, 13.88], [-1.2, 3.47, 13.88], [-1.17, 6.1, 13.92], [2.5, 6.1, 15.97], [-2.41, 6.93, 16.01], [2.47, 3.47, 16.01], [-0.01, 2.57, 16.05], [-1.21, 6.04, 18.1], [-1.2, 3.47, 18.14], [1.26, 6.93, 18.14], [3.71, 2.63, 18.17], [0.07, 2.62, 20.16], [2.52, 3.4, 20.35], [0.03, 0.0, 20.3], [2.51, 5.99, 20.24], [3.65, 2.54, 22.49], [3.6, 0.02, 22.19], [6.04, 3.51, 22.2], [-1.2, 6.11, 22.52], [2.55, 5.99, 24.18], [7.26, 0.06, 24.91], [2.66, 3.36, 24.93], [0.11, 2.55, 24.16], [3.92, 2.48, 36.07], [1.5, 6.82, 34.95], [3.92, 2.49, 33.34], [1.5, 6.82, 32.01], [3.93, 2.48, 30.56], [1.52, 6.81, 29.2], [4.04, 2.41, 27.69], [1.55, 6.72, 26.49], [6.36, 0.75, 36.07], [3.93, 5.08, 34.95], [6.35, 0.75, 33.34], [3.93, 5.09, 32.01], [6.36, 0.75, 30.54], [3.97, 5.07, 29.18], [6.5, 0.65, 27.65], [4.15, 4.9, 26.35], [1.48, 4.22, 36.07], [1.47, 1.62, 34.95], [1.48, 4.22, 33.34], [1.47, 1.62, 32.01], [1.49, 4.22, 30.57], [1.49, 1.6, 29.2], [1.6, 4.13, 27.72], [1.73, 1.47, 26.39], [-0.95, 5.95, 36.07], [-0.97, 3.35, 34.95], [-0.96, 5.95, 33.34], [-0.97, 3.36, 32.01], [-0.95, 5.95, 30.57], [-0.95, 3.33, 29.2], [-0.89, 5.89, 27.7], [-0.87, 3.32, 26.49]], "relaxed_positions_A": [[2.34, 6.09, 7.47], [6.93, 0.31, 8.17], [1.87, 3.65, 8.26], [-0.09, 2.57, 7.13], [-1.19, 6.0, 9.64], [-0.84, 3.4, 9.42], [3.65, 0.07, 9.63], [3.84, 2.68, 9.66], [0.06, 2.6, 11.72], [2.49, 3.47, 11.7], [4.92, 6.9, 11.76], [2.44, 6.05, 11.79], [3.66, 2.57, 13.84], [1.26, 6.93, 13.88], [-1.2, 3.47, 13.88], [-1.17, 6.1, 13.92], [2.5, 6.1, 15.97], [-2.41, 6.93, 16.01], [2.47, 3.47, 16.01], [-0.01, 2.57, 16.05], [-1.21, 6.04, 18.1], [-1.2, 3.47, 18.14], [1.26, 6.93, 18.14], [3.71, 2.63, 18.17], [0.06, 2.63, 20.17], [2.5, 3.41, 20.33], [0.04, -0.0, 20.3], [2.5, 5.99, 20.25], [3.64, 2.55, 22.49], [3.6, 0.04, 22.18], [6.02, 3.52, 22.21], [-1.2, 6.12, 22.52], [2.54, 6.01, 24.2], [7.23, 0.1, 25.01], [2.68, 3.37, 24.93], [0.14, 2.56, 24.16], [3.92, 2.46, 36.03], [1.5, 6.8, 34.9], [3.92, 2.47, 33.3], [1.5, 6.8, 31.96], [3.93, 2.47, 30.54], [1.52, 6.81, 29.19], [4.01, 2.44, 27.71], [1.56, 6.74, 26.5], [6.36, 0.73, 36.03], [3.94, 5.07, 34.9], [6.36, 0.74, 33.3], [3.94, 5.07, 31.96], [6.36, 0.74, 30.5], [3.95, 5.06, 29.21], [6.5, 0.65, 27.65], [4.15, 4.92, 26.37], [1.49, 4.2, 36.03], [1.47, 1.6, 34.9], [1.48, 4.2, 33.3], [1.47, 1.6, 31.96], [1.48, 4.21, 30.51], [1.49, 1.59, 29.22], [1.59, 4.13, 27.69], [1.71, 1.48, 26.42], [-0.95, 5.93, 36.03], [-0.97, 3.33, 34.9], [-0.95, 5.94, 33.3], [-0.97, 3.34, 31.96], [-0.93, 5.92, 30.55], [-0.95, 3.32, 29.16], [-0.9, 5.9, 27.73], [-0.9, 3.31, 26.46]], "largest_force_eV_per_A": 0.018}, "run_times": ["structure search with the learned potential PET-MAD and D3 (68 atoms): 107 s on 16 vCPUs (AMD EPYC).", "r²SCAN+rVV10 potentials and edges of a bulk crystal in our DFT code (8 atoms): 8 s on 16 vCPUs (AMD EPYC).", "HSE06 band edges of a bulk crystal in our DFT code (8 atoms): 17 s on 16 vCPUs (AMD EPYC).", "r²SCAN+rVV10 relaxation of a slab in our DFT code, 3 runs (32 to 68 atoms): 39 to 130 s each on 16 vCPUs (AMD EPYC).", "r²SCAN+rVV10 single point of a slab in our DFT code, 3 runs (32 to 68 atoms): 32 to 225 s each on 16 vCPUs (AMD EPYC)."]}